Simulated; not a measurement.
{"series": "Ordered monolayers: R = pentafluorophenyl; R–COOH → RCOO* + ½ H₂", "what_changes": "the face", "about": "These values are gathered from the members' own records, and the series may have further members that aren't given here. A pair of members is compared in the methods that have both. The methods disagree on it if two put it in opposite orders, each by more than any stated margin, and it's otherwise too close to tell if one is within that margin. Signs are counted likewise. A percentage is null where the mean size is within the margin. Agreement between methods doesn't show that they're right.", "quantities": [{"quantity": "the energy of the equation, per molecule, in eV"}, {"quantity": "the change of work function, in eV", "methods_and_checks": ["Plane-wave PAW DFT in VASP 6.6.1, at 0 K with no vibrations. rev-vdW-DF2 relaxed the structures, and r²SCAN+rVV10, optB88-vdW and BEEF-vdW are single points on those. Each member's value is that of its density nearest to close packing, of up to three, leaving out any so crowded that a sparser layer is over 0.1 eV lower per molecule and lower even per area, and if possible any with an unbound molecule. Its note gives that density, which also moves its values. These calculations missed our marks against measured monolayers, as their changes of work function are off by 69 to 87%, mostly too negative, and their energies are unchecked. A second, harder search of 55 random layers found a packing over 0.1 eV lower for 3 of them, by up to 0.3 eV (16%). It moved their changes of work function, which depend strongly on the packing, by about 0.14 eV (12%) on average, and by up to 1.6 eV."], "members": [{"member": "bare Ag(111)", "note": "At 3.47 molecules per nm².", "rev-vdW-DF2": 1.09, "r²SCAN+rVV10": 1.12, "optB88-vdW": 1.16, "BEEF-vdW": 1.31}, {"member": "bare Al(111)", "note": "At 3.63 molecules per nm². This slab is thin: in single points with six more planes, three layers bound 0.05 to 0.14 eV (3 to 4%) more weakly, and their changes of work function were up to 0.1 eV (8%) more negative.", "rev-vdW-DF2": 0.11, "r²SCAN+rVV10": -0.1, "optB88-vdW": 0.2, "BEEF-vdW": 0.21}, {"member": "bare Au(111)", "note": "At 3.92 molecules per nm².", "rev-vdW-DF2": 0.87, "r²SCAN+rVV10": 0.97, "optB88-vdW": 0.92, "BEEF-vdW": 1.14}, {"member": "bare Co(0001)", "note": "At 3.81 molecules per nm².", "rev-vdW-DF2": 0.15, "r²SCAN+rVV10": 0.07, "optB88-vdW": 0.2, "BEEF-vdW": 0.35}, {"member": "bare Cu(100)", "note": "At 3.94 molecules per nm².", "rev-vdW-DF2": 0.57, "r²SCAN+rVV10": 0.51, "optB88-vdW": 0.64, "BEEF-vdW": 0.77}, {"member": "bare Cu(111)", "note": "At 3.64 molecules per nm².", "rev-vdW-DF2": 0.24, "r²SCAN+rVV10": 0.16, "optB88-vdW": 0.28, "BEEF-vdW": 0.42}, {"member": "bare Ir(111)", "note": "At 3.93 molecules per nm². ", "rev-vdW-DF2": -0.44, "r²SCAN+rVV10": -0.46, "optB88-vdW": -0.36, "BEEF-vdW": -0.24}, {"member": "bare Ni(111)", "note": "At 3.85 molecules per nm².", "rev-vdW-DF2": 0.08, "r²SCAN+rVV10": 0.14, "optB88-vdW": 0.14, "BEEF-vdW": 0.29}, {"member": "bare NiAl(110)", "note": "At 3.46 molecules per nm².", "rev-vdW-DF2": -0.3, "r²SCAN+rVV10": -0.5, "optB88-vdW": -0.24, "BEEF-vdW": -0.19}, {"member": "bare Pt(111)", "note": "At 3.75 molecules per nm².", "rev-vdW-DF2": -0.37, "r²SCAN+rVV10": -0.4, "optB88-vdW": -0.3, "BEEF-vdW": -0.17}, {"member": "bare Rh(111)", "note": "At 4.02 molecules per nm².", "rev-vdW-DF2": 0.09, "r²SCAN+rVV10": 0.13, "optB88-vdW": 0.17, "BEEF-vdW": 0.32}, {"member": "bare Ru(0001)", "note": "At 3.97 molecules per nm².", "rev-vdW-DF2": -0.02, "r²SCAN+rVV10": -0.06, "optB88-vdW": 0.06, "BEEF-vdW": 0.2}, {"member": "bare RuAl(110)", "note": "At 3.99 molecules per nm².", "rev-vdW-DF2": 0.16, "r²SCAN+rVV10": 0.07, "optB88-vdW": 0.22, "BEEF-vdW": 0.3}, {"member": "bare Ta(110)", "note": "At 3.72 molecules per nm². A carboxylate has bent over, and binds through its carbon too, with two single C–O bonds. Its dipole is unlike the upright form's.", "rev-vdW-DF2": 0.09, "r²SCAN+rVV10": -0.09, "optB88-vdW": 0.17, "BEEF-vdW": 0.22}, {"member": "bare TiN(100)", "note": "At 3.74 molecules per nm².", "rev-vdW-DF2": 1.7, "r²SCAN+rVV10": 1.79, "optB88-vdW": 1.75, "BEEF-vdW": 1.87}, {"member": "bare W(110)", "note": "At 4.04 molecules per nm².", "rev-vdW-DF2": -0.07, "r²SCAN+rVV10": -0.26, "optB88-vdW": 0.02, "BEEF-vdW": 0.08}], "agreement": {"margin": 0.3, "all methods": {"on_each_member's_sign": {"agree": 4, "disagree": 0, "too_close_to_tell": 12}, "on_each_pair's_order": {"agree": 74, "disagree": 0, "too_close_to_tell": 46}}, "r²SCAN+rVV10 against rev-vdW-DF2": {"on_each_member's_sign": {"agree": 6, "disagree": 0, "too_close_to_tell": 10}, "on_each_pair's_order": {"agree": 75, "disagree": 0, "too_close_to_tell": 45}, "mean_difference": -0.0537, "mean_absolute_difference_as_percent_of_the_mean_size": 23.6, "mean_absolute_difference_in_changes_between_members_as_percent_of_their_mean_size": 20.0}, "optB88-vdW against rev-vdW-DF2": {"on_each_member's_sign": {"agree": 5, "disagree": 0, "too_close_to_tell": 11}, "on_each_pair's_order": {"agree": 76, "disagree": 0, "too_close_to_tell": 44}, "mean_difference": 0.0675, "mean_absolute_difference_as_percent_of_the_mean_size": 17.0, "mean_absolute_difference_in_changes_between_members_as_percent_of_their_mean_size": 3.0}, "BEEF-vdW against rev-vdW-DF2": {"on_each_member's_sign": {"agree": 4, "disagree": 0, "too_close_to_tell": 12}, "on_each_pair's_order": {"agree": 77, "disagree": 0, "too_close_to_tell": 43}, "mean_difference": 0.183, "mean_absolute_difference_as_percent_of_the_mean_size": 46.1, "mean_absolute_difference_in_changes_between_members_as_percent_of_their_mean_size": 8.9}}}]}